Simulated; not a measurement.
{"property": "segregation of a dopant, solute or vacancy to a planar fault", "host": "ZnO", "host_structure": "wurtzite", "fault": "I2 stacking fault on (0 0 0 1)", "guest": "N on a site of O, at a charge of −1", "series": ["Guests on sites of O at the I2 stacking fault on (0 0 0 1) in wurtzite ZnO"], "definition": "A segregation energy is that of the cell with the guest at a site, less that with it at the reference, 12.7 Å from the fault's middle. A negative one means that the fault binds the guest. The cell has a uniform background of opposite charge, and no free carriers. The record is for this charge alone, which needn't be the stable one. The fault is polar: in r²SCAN an electron's potential energy steps by −0.168 eV across it, as the height rises towards the cation face. So a negative guest lies 0.168 eV higher anywhere below the fault, until free carriers screen the step. Its energies are shifted to count from the crystal on the other side, with the repeated cell's own field taken out. Every method takes r²SCAN's step, so they agree more than they otherwise would.", "method": "r²SCAN, with plane waves and PAW, in a fixed periodic cell of 240 sites, in which the faults lie 26 Å apart and the guest 11.2 Å from its images. The learned potential PET-MAD, which knows no charge, relaxed 24 starts, with the guest or its neighbours pushed off each site. r²SCAN relaxed every atom, from each ideal site, shaken and without symmetry. The plane waves faded out smoothly about a cutoff of 540 eV, with Gaussian smearing of 0.01 eV, and energies are taken to zero width. The k-mesh was 2×2×1, shifted off Γ. The DFT code's search for lower electronic states ran on each final structure, and included magnetic ones. HSE06 and PBEsol repeated the main sites as single points on r²SCAN's structures, at 510 and 510 eV. The structures were scaled by 0.999 for PBEsol, which brings the pure host to that functional's own volume. There is no spin–orbit coupling, and no vibration or temperature. Neighbours are listed out to 2.40 Å, or to 1.22 times the nearest one's distance if that is more.", "known_errors": "No segregation energy has been checked against a measurement. Wider or longer cells moved ten guests' energies by 0.003 eV (3%) on average, and at most by 0.019. A search with about three times the starts, and harder shakes, changed one of 32 cases drawn at random by over 0.01 eV: an interstitial H, by 0.08. None of those guests had a lone pair.", "segregation_energy_on_the_site_nearest_the_fault's_middle_eV": {"r2SCAN": 0.052, "HSE06": 0.061, "PBEsol": 0.05}, "agreement": "The methods agree on the sign. They span 0.011, or 20% of their mean size.", "lowest_site_near_the_fault": {"height_ang": 2.3, "segregation_energy_eV": {"r2SCAN": -0.011, "HSE06": -0.017, "PBEsol": -0.005}}, "sites": [{"height_ang": -0.32, "segregation_energy_eV": {"r2SCAN": 0.052, "HSE06": 0.061, "PBEsol": 0.05}, "r2SCAN": {"without_the_guest": {"stacking": "cubic", "neighbours_ang": "3 Zn at 1.972, 1 Zn at 1.982", "bader_charge_e": -1.28}, "neighbours_ang": "3 Zn at 1.907, 1 Zn at 1.914", "move_off_the_site_ang": 0.02, "bader_charge_e": -1.51, "gap_on_a_mesh_that_misses_the_band_edges_eV": 1.12}}, {"height_ang": 2.3, "segregation_energy_eV": {"r2SCAN": -0.011, "HSE06": -0.017, "PBEsol": -0.005}, "r2SCAN": {"without_the_guest": {"stacking": "cubic", "neighbours_ang": "3 Zn at 1.972, 1 Zn at 1.982", "bader_charge_e": -1.29}, "neighbours_ang": "3 Zn at 1.907, 1 Zn at 1.914", "move_off_the_site_ang": 0.02, "bader_charge_e": -1.52, "gap_on_a_mesh_that_misses_the_band_edges_eV": 1.17}}, {"height_ang": -2.93, "segregation_energy_eV": {"r2SCAN": 0.148}, "r2SCAN": {"without_the_guest": {"stacking": "hexagonal", "neighbours_ang": "3 Zn at 1.972, 1 Zn at 1.977", "bader_charge_e": -1.29}, "neighbours_ang": "3 Zn at 1.907, 1 Zn at 1.912", "move_off_the_site_ang": 0.02, "bader_charge_e": -1.52, "gap_on_a_mesh_that_misses_the_band_edges_eV": 1.03}}, {"height_ang": 4.91, "segregation_energy_eV": {"r2SCAN": 0.001}, "r2SCAN": {"without_the_guest": {"stacking": "hexagonal", "neighbours_ang": "3 Zn at 1.971, 1 Zn at 1.977", "bader_charge_e": -1.29}, "neighbours_ang": "3 Zn at 1.907, 1 Zn at 1.913", "move_off_the_site_ang": 0.02, "bader_charge_e": -1.53, "gap_on_a_mesh_that_misses_the_band_edges_eV": 1.15}}, {"height_ang": -10.75, "segregation_energy_eV": {"r2SCAN": 0.168}, "r2SCAN": {"without_the_guest": {"stacking": "hexagonal", "neighbours_ang": "3 Zn at 1.971, 1 Zn at 1.977", "bader_charge_e": -1.29}, "neighbours_ang": "3 Zn at 1.907, 1 Zn at 1.912", "move_off_the_site_ang": 0.02, "bader_charge_e": -1.53, "gap_on_a_mesh_that_misses_the_band_edges_eV": 1.01}}, {"height_ang": 12.73, "role": "the reference", "stands_at_eV": 0.0, "r2SCAN": {"without_the_guest": {"stacking": "hexagonal", "neighbours_ang": "3 Zn at 1.971, 1 Zn at 1.977", "bader_charge_e": -1.29}, "neighbours_ang": "3 Zn at 1.907, 1 Zn at 1.912", "move_off_the_site_ang": 0.02, "bader_charge_e": -1.53, "gap_on_a_mesh_that_misses_the_band_edges_eV": 1.03}}], "clean_fault_r2SCAN": {"energy_mJ_per_m2": 68.4, "expansion_along_the_normal_ang": 0.025, "volume_for_each_site_ang3": 11.82}, "perfect_crystal_r2SCAN": {"space_group": "P6_3mc (186)", "unstrained_cell_to_which_the_indices_refer": {"a_ang": 3.236, "b_ang": 3.236, "c_ang": 5.212, "alpha": 90.0, "beta": 90.0, "gamma": 120.0}, "bulk_modulus_at_fixed_shape_and_sites_GPa": 150, "unstrained_gap_eV": 1.26}, "structures_r2SCAN": {"about": "The atoms are those nearest the guest, in Å from it, with z along the fault's normal.", "cell_ang": [[9.707, -5.604, 0.0], [0.0, 11.208, 0.0], [-1.618, -0.934, 26.083]], "at_a_height_of_-0.32_ang": ["N 0.000 0.000 0.000", "Zn 1.566 0.905 0.605", "Zn -0.001 -1.809 0.605", "Zn -1.567 0.904 0.605", "Zn -0.001 0.000 -1.914", "O 1.643 0.950 2.640", "O -0.002 -1.899 2.640", "O -1.646 0.949 2.640", "O 1.628 -0.941 -2.657", "O -0.001 1.881 -2.657", "O -1.630 -0.941 -2.657", "O 3.268 0.014 0.001", "O 1.621 -2.837 0.000", "O 1.645 2.824 0.000", "O -1.623 -2.837 0.001", "O -3.269 0.014 0.001", "O -1.647 2.823 0.001"], "at_the_reference": ["N 0.000 0.000 0.000", "Zn -1.567 0.904 0.603", "Zn 0.000 -1.809 0.603", "Zn 1.567 0.905 0.603", "Zn 0.000 0.000 -1.912", "Zn 0.000 0.000 3.159", "O -1.641 0.947 2.627", "O 1.641 0.947 2.627", "O 0.000 -1.896 2.627", "O 1.626 0.939 -2.664", "O 0.000 -1.878 -2.664", "O -1.627 0.939 -2.664", "O 1.648 2.823 -0.003", "O 3.268 0.015 -0.003", "O 1.620 -2.838 -0.003", "O -1.648 2.822 -0.003", "O -1.621 -2.839 -0.003", "O -3.268 0.015 -0.003"]}, "run_times": ["r²SCAN relaxation of the perfect crystal, in the DFT code (4 atoms): 13 s on 8 vCPUs (AMD EPYC).", "r²SCAN relaxation of a fault, with single points of it and of the perfect crystal, in the DFT code, 2 runs (20 to 36 atoms): 61 to 100 s each on 16 vCPUs (AMD EPYC).", "a search of a guest's sites and forms on the learned potential PET-MAD (240 atoms): 143 s on 16 vCPUs (Intel Xeon).", "r²SCAN runs of the wide cell without a guest, in the DFT code, 2 runs (240 atoms): 155 to 207 s each on 16 vCPUs (AMD EPYC, Intel Xeon).", "r²SCAN relaxation and single point of a guest at one site, in the DFT code, 6 runs (240 atoms): 359 to 865 s each on 16 vCPUs (AMD EPYC, Intel Xeon).", "HSE06 single points on r²SCAN's structures, in the DFT code (240 atoms): 3,485 s on 32 vCPUs (AMD EPYC 9755).", "PBEsol search for the perfect crystal's volume, in the DFT code (4 atoms): 4 s on 8 vCPUs (AMD EPYC).", "PBEsol single points on r²SCAN's structures, in the DFT code, 3 runs (240 atoms): 359 to 1,263 s each on 16 vCPUs (Intel Xeon)."]}